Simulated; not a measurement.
{"film": "amorphous InGaZnO₄ of low density (5.53 g/cm³)", "defect": "one F in place of an O", "series": "F atoms in place of O in amorphous InGaZnO₄ of low density (5.53 g/cm³), from site to site", "method": "Plane-wave PAW DFT in our DFT code, at the one k-point (¼, ¼, ¼) and at the film's own fixed lattice. r²SCAN found the structures, with the middle of a smooth cutoff at 330 eV in the searches and then at 540 eV. HSE06, DD-PBE0 and HISS are single points at those structures, at 510 eV. DD-PBE0 has 1/ε∞ = 0.292 of exact exchange, by the film's calculated ε∞, and HISS is a double range-separated hybrid. An even number of electrons was relaxed without spin, and then tested for a lower magnetic state in r²SCAN, but not in the hybrids. \"HSE06, relaxed\" is no single point, but has each structure converged again in HSE06. At each charge DFT relaxed starting structures about the site. Where a first round of those gave a form of the wanted sort, with an even number of electrons, a learned potential proposed more. The lowest form of that sort was taken, which needn't be the lowest in the cell. Where hops were searched, it then settled, step by step, into any lower minimum that it reaches with its charge kept, either over less than 0.2 eV or, if that minimum is no hop away, by a way no higher than its lowest hop. The film wasn't annealed about it. At +1 it's the ion F⁻ at the chosen O's site, or within 2.5 Å of it. At −1, r²SCAN searched for a form that traps two further electrons on metals, of which one lies within 4.2 Å of that site or of the ion. Where there is none, or the level (+1/−1) lies over the conduction edge, it's a shallow donor as far as this search shows, and any such trap is at most metastable. Its starts had the ion at or beside its site, so that form and level are for an ion that has had no time to diffuse away. Parting into a neutral vacancy and a distant ion is often lower, and is estimated apart, where both were calculated. That adds the vacancy's formation energy to that of the added ion that is its cell's lowest in r²SCAN, with no interaction or barrier. Charge 0 wasn't searched, since all three traps of one electron that we tested gave it to the band in a larger cell. A hop moves the defect by over 1.5 Å, or changes which anions are bonded to each other. It keeps its charge all the way, and in r²SCAN has a barrier back of at least 0.15 eV. Ways on which the charge leaves for a band weren't aimed at, and don't count. A move of under 2.5 Å counts only if the ion both loses a metal and gains one. Changing places with an O was hardly searched. A hop may only cross the void that it's in, and leaving that can take several times as much, so the lowest doesn't show how mobile it is. Its hops were aimed at places between the film's atoms. Most leave its own site vacant, though an O may move in. Those by way of a second vacancy, which may be far lower, weren't searched. A hop's barrier is r²SCAN's highest saddle over the start, with no zero-point energy or correction for images. Where it has several, those within 0.1 eV of that one were tested too, and some lower ones, as where its prefactor is large. Its rate adds the waiting time over any of them that lengthens the wait by a quarter or more in some method. An untested one may still be the slowest. A rate is along that one way, and counts no time in any minimum but the start. A hop's end may fall further. A single hop may be undone, so these aren't the activation energies of diffusion. Climbing-image nudged elastic bands (NEBs) ran towards the likeliest neighbouring minima. A saddle was sought at each hump, and any that converged was relaxed down both sides, until saddles, or NEBs with no hump, joined the two ends, or a few rounds had run. The lowest hops found are given, with each sort of end in turn. Rates are from harmonic transition-state theory with quantum modes and no thermal expansion, times Skodje and Truhlar's tunnelling factor for a parabolic barrier. A prefactor is one saddle's rate divided by exp(−barrier/kT), so it includes the zero-point energy, which the barrier leaves out. Every method's rate has r²SCAN's prefactor, in which any other mode within 15 cm⁻¹ of zero counts as 15. The modes are the whole cell's, at the lower cutoff. Structures and charges are r²SCAN's. A way that was still unjoined after a few rounds of NEBs was dropped, unless those put it under every joined hop, in which case more were run. In, Ga and Zn count as bonded to O, F or N within 2.65, 2.35 and 2.5 Å, and to Cl within 0.35 more. Two anions are bonded within 2.1 Å, or 2.3 with Cl. A metal's count of O leaves out an added O₂. Its bond to O is broken or made if it passes that length by 0.15 Å on both sides.", "film's_making": "The film is modelled by 8 cubic, periodic and stoichiometric cells of 168 atoms, with no surface and no hydrogen of their own. A learned potential cooled each from a melt, at 10 K/ps from 1,900 to 700 K, in a swollen box that it then released, which left it less dense, with wider voids. r²SCAN relaxed the cells to zero pressure, though a cube keeps a shear stress of about 1 GPa, and aged them: it put a vacancy (neutral, and +2) or a proton at each O, or a hydride beside each metal atom, relaxed, undid that and relaxed again, and kept any form that was over 0.04 eV lower with no O–O or metal–metal bond. A wider search can still find lower ones. A sputtered or ALD film isn't made so, and its structure may differ.", "known_errors": "At 14 sites of seven such defects in two compositions, r²SCAN's search was repeated with about twice the starts and paths. Two, of F and Cl in an O's place, found lower starts and hadn't ended. Of the others' 14 lowest barriers, eight stayed within 0.05 eV, and six fell, by 3 to 23%, so a lower hop is often missed. Converged again in cells four times as large, in r²SCAN at the lower cutoff, 13 barriers moved by 0.06 eV (root mean square; 4% of their mean), and one of them by about 20%. Another, which moves 26 atoms, didn't converge there. At the same structures, 94 r²SCAN barriers, none of them O₂'s, differed in VASP by 0.05 eV (root mean square; 4% of their mean), and the oxide ion's by 9%. Against the RPA at the same structures, 131 barriers of F, Cl, N₂ and the oxide ion differed by 8% in r²SCAN, 4% in HSE06, 5% in DD-PBE0 and 14% in HISS (root mean squares, over their mean of 1.3 eV). These defects' prefactors weren't tested, and nor was the harmonic approximation.", "lab_check": "We know of no measured barrier or rate that is surely this defect's, so these values are unchecked.", "cell": {"atoms": "In24 Ga24 Zn24 O96", "side_Å": 13.19, "film's_density_g/cm³": 5.53}, "site": "cell 8, site 85 (In2Zn), an O that was chosen at random, apart from its cell's others", "charges": [{"charge": "+1", "start": {"it_is": "a fluoride ion", "its_anions": [{"atom": "F", "its_metals_(and_how_many_O_each_has)": "In at 2.15 Å (5 O), In at 2.19 Å (5 O), Zn at 2.34 Å (3 O)", "Bader_charge_e": -0.78}]}, "search": "18 relaxations at neighbouring places, 4 NEBs and 4 saddles, some of which may be the same", "hops": [{"hop": "F changes places with an O", "its_move_Å": 3.54, "its_metals": {"kept": "none", "lost": "In2Zn", "gained": "In2"}, "from_its_site_at_the_start_and_the_end_Å": [0.1, 3.6], "an_O_ends_within_1_Å_of_where_it_was": true, "saddles_on_the_way": 1, "film's_change": {"furthest_move": "F by 3.54 Å", "move_over_0.5_Å": "1 F, 1 O and 1 Zn", "bonds_broken": "2 In–O and 1 Zn–O", "bonds_made": "1 In–O and 2 Zn–O"}, "saddle": {"its_unstable_mode_moves_most": "F", "its_anions": [{"atom": "F", "its_metals_(and_how_many_O_each_has)": "Zn at 1.98 Å (3 O), In at 2.25 Å (5 O), In at 2.32 Å (4 O)", "Bader_charge_e": -0.79}], "atoms_within_3.5_Å_of_the_moving_F_xyz": "F 0.00 0.00 0.00; Zn -0.93 1.56 -0.77; In 1.81 -1.32 -0.22; In -1.49 -1.59 -0.79; O 0.63 -1.68 1.55; O -1.43 0.12 -2.07; O -1.24 1.35 1.87; O 0.33 -2.06 -1.67; O 0.17 2.91 -0.06; In -0.38 -0.27 2.90; O 2.63 0.22 -1.33; Zn -0.13 -0.71 -3.35", "imaginary_wavenumber_cm⁻¹": 45}, "end": {"it_is": "a fluoride ion", "its_anions": [{"atom": "F", "its_metals_(and_how_many_O_each_has)": "In at 2.18 Å (5 O), In at 2.22 Å (5 O)", "Bader_charge_e": -0.81}]}, "end_over_the_start_eV": {"r²SCAN": -0.03, "HSE06": -0.05, "DD-PBE0": -0.05, "HISS": -0.09}, "barrier_eV": {"r²SCAN": 2.8, "HSE06": 2.85, "DD-PBE0": 2.88, "HISS": 2.97, "HSE06, relaxed": 2.86}, "barrier's_range_across_methods": {"eV": 0.17, "percent_of_their_mean": 6}, "zero-point_change_eV": 0.02, "rates": {"100 °C": {"prefactor_THz": 11.0, "log10_of_the_rate_per_second": {"r²SCAN": -24.8, "HSE06": -25.5, "DD-PBE0": -25.8, "HISS": -27.1, "HSE06, relaxed": -25.6}, "range_in_decades": 2.3}, "250 °C": {"prefactor_THz": 13.0, "log10_of_the_rate_per_second": {"r²SCAN": -13.9, "HSE06": -14.4, "DD-PBE0": -14.6, "HISS": -15.5, "HSE06, relaxed": -14.4}, "range_in_decades": 1.6}, "400 °C": {"prefactor_THz": 13.0, "log10_of_the_rate_per_second": {"r²SCAN": -7.9, "HSE06": -8.2, "DD-PBE0": -8.4, "HISS": -9.1, "HSE06, relaxed": -8.3}, "range_in_decades": 1.3}}, "notes": ["At the end, relaxing in HSE06 led to another structure, with a move of 0.7 Å, so that has no value."]}], "barriers_of_the_other_hops_that_were_found,_in_r²SCAN_at_the_lower_cutoff_eV": [3.52, 3.57]}], "note_on_the_runs": "A run of rough relaxations has up to four, with the time of all and the steps of the longest.", "run_times": ["rough r²SCAN relaxations of a search, in our DFT code, 5 runs (168 atoms): 618 to 1,429 s each on 4 vCPUs (AMD EPYC, Intel Xeon).", "rough r²SCAN bands, with their saddles and descents, in our DFT code, 4 runs (168 atoms): 1,640 to 4,896 s each on 4 vCPUs (AMD EPYC, Intel Xeon).", "r²SCAN saddle search and single point, in our DFT code (168 atoms): 445 s on 8 vCPUs (Intel Xeon).", "single points in HSE06, DD-PBE0, HISS, with the search for lower states, in our DFT code, 2 runs (168 atoms): 42 to 51 s each on one H100.", "HSE06 saddle search and single point, in our DFT code (168 atoms): 33 s on one H100.", "r²SCAN relaxation and single point, in our DFT code (168 atoms): 389 s on 8 vCPUs (Intel Xeon).", "HSE06 relaxation and single point, in our DFT code (168 atoms): 32 s on one H100.", "the whole cell's rough r²SCAN force constants, by finite differences, in our DFT code, 2 runs (168 atoms): 211 to 218 s each on one H100."]}